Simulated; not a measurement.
{"series": "Pairs of C on a site of N with a defect on a site of N in β-Si3N4, at the charge 0", "what_changes": "the partner", "about": "These values are gathered from the members' own records, and the series may have further members that aren't given here. A pair of members is compared in the methods that have both. The methods disagree on it if two put it in opposite orders, each by more than any stated margin, and it's otherwise too close to tell if one is within that margin. Signs are counted likewise. A percentage is null where the mean size is within the margin. Agreement between methods doesn't show that they're right.", "quantities": [{"quantity": "the relaxation volume, in Å³", "methods_and_checks": ["Plane-wave PAW DFT, from supercells' stresses, with each method on its own lattice. Against measurements, and as a share of their mean size, HSE06 missed the volumes of 12 dopants in Si, Ge, GaAs and diamond by 20% on average, the pressure shifts of 16 levels in Si, Ge, GaAs and InP by 19%, and the traceless dipoles of 6 defects in Si and diamond by 26%, with every clear sign right. Most of those levels' shifts are largely the band's own. No other host was checked, and so no oxide or nitride."], "members": [{"member": "C on a site of N", "HSE06": 4.1, "DD-r²SCAN": 4.1, "r²SCAN": 4.2}, {"member": "O on a site of N", "HSE06": 2.0, "DD-r²SCAN": 2.0, "r²SCAN": 2.1}, {"member": "Si on a site of N", "HSE06": 18.4, "DD-r²SCAN": 18.3, "r²SCAN": 18.5}, {"member": "a vacancy of N", "HSE06": 0.5, "DD-r²SCAN": 0.7, "r²SCAN": 0.8}], "agreement": {"margin": 0.7, "all methods": {"on_each_member's_sign": {"agree": 3, "disagree": 0, "too_close_to_tell": 1}, "on_each_pair's_order": {"agree": 6, "disagree": 0}}, "DD-r²SCAN against HSE06": {"on_each_member's_sign": {"agree": 3, "disagree": 0, "too_close_to_tell": 1}, "on_each_pair's_order": {"agree": 6, "disagree": 0}, "mean_difference": 0.025, "mean_absolute_difference_as_percent_of_the_mean_size": 1.2, "mean_absolute_difference_in_changes_between_members_as_percent_of_their_mean_size": 1.6}, "r²SCAN against HSE06": {"on_each_member's_sign": {"agree": 3, "disagree": 0, "too_close_to_tell": 1}, "on_each_pair's_order": {"agree": 6, "disagree": 0}, "mean_difference": 0.15, "mean_absolute_difference_as_percent_of_the_mean_size": 2.4, "mean_absolute_difference_in_changes_between_members_as_percent_of_their_mean_size": 1.1}}}]}